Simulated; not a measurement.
{"series": "Ordered monolayers: R–OH → RO* + H*; bare monoclinic HfO₂(-111); 2.29 molecules per nm²", "what_changes": "the tail", "about": "These values are gathered from the members' own records, and the series may have further members that aren't given here. A pair of members is compared in the methods that have both. The methods disagree on it if two put it in opposite orders, each by more than any stated margin, and it's otherwise too close to tell if one is within that margin. Signs are counted likewise. A percentage is null where the mean size is within the margin. Agreement between methods doesn't show that they're right.", "quantities": [{"quantity": "the energy of the equation, per molecule, in eV", "methods_and_checks": ["Plane-wave PAW DFT in VASP 6.6.1, at 0 K with no vibrations. rev-vdW-DF2 relaxed the structures, and r²SCAN+rVV10, optB88-vdW and BEEF-vdW are single points on those. These calculations missed our marks against measured monolayers, as their changes of work function are off by 69 to 87%, mostly too negative, and their energies are unchecked. A second, harder search of 55 random layers found a packing over 0.1 eV lower for 3 of them, by up to 0.3 eV (16%). It moved their changes of work function, which depend strongly on the packing, by about 0.14 eV (12%) on average, and by up to 1.6 eV."], "members": [{"member": "R = butyl", "rev-vdW-DF2": -1.89, "r²SCAN+rVV10": -2.07, "optB88-vdW": -2.07, "BEEF-vdW": -1.47}, {"member": "R = octyl", "rev-vdW-DF2": -2.13, "r²SCAN+rVV10": -2.31, "optB88-vdW": -2.43, "BEEF-vdW": -1.69}, {"member": "R = 1H,1H,2H,2H-perfluorodecyl", "rev-vdW-DF2": -2.26, "r²SCAN+rVV10": -2.65, "optB88-vdW": -2.8, "BEEF-vdW": -2.0}, {"member": "R = dodecyl", "rev-vdW-DF2": -2.47, "r²SCAN+rVV10": -2.67, "optB88-vdW": -2.91, "BEEF-vdW": -1.95}, {"member": "R = octadecyl", "rev-vdW-DF2": -3.01, "r²SCAN+rVV10": -3.19, "optB88-vdW": -3.65, "BEEF-vdW": -2.42}], "agreement": {"margin": 0.1, "all methods": {"on_each_member's_sign": {"agree": 5, "disagree": 0}, "on_each_pair's_order": {"agree": 9, "disagree": 0, "too_close_to_tell": 1}}, "r²SCAN+rVV10 against rev-vdW-DF2": {"on_each_member's_sign": {"agree": 5, "disagree": 0}, "on_each_pair's_order": {"agree": 9, "disagree": 0, "too_close_to_tell": 1}, "mean_difference": -0.226, "mean_absolute_difference_as_percent_of_the_mean_size": 9.6, "mean_absolute_difference_in_changes_between_members_as_percent_of_their_mean_size": 17.1}, "optB88-vdW against rev-vdW-DF2": {"on_each_member's_sign": {"agree": 5, "disagree": 0}, "on_each_pair's_order": {"agree": 10, "disagree": 0}, "mean_difference": -0.42, "mean_absolute_difference_as_percent_of_the_mean_size": 17.9, "mean_absolute_difference_in_changes_between_members_as_percent_of_their_mean_size": 45.0}, "BEEF-vdW against rev-vdW-DF2": {"on_each_member's_sign": {"agree": 5, "disagree": 0}, "on_each_pair's_order": {"agree": 9, "disagree": 0, "too_close_to_tell": 1}, "mean_difference": 0.446, "mean_absolute_difference_as_percent_of_the_mean_size": 19.0, "mean_absolute_difference_in_changes_between_members_as_percent_of_their_mean_size": 29.5}}}, {"quantity": "the change of work function, in eV", "methods_and_checks": ["Plane-wave PAW DFT in VASP 6.6.1, at 0 K with no vibrations. rev-vdW-DF2 relaxed the structures, and r²SCAN+rVV10, optB88-vdW and BEEF-vdW are single points on those. These calculations missed our marks against measured monolayers, as their changes of work function are off by 69 to 87%, mostly too negative, and their energies are unchecked. A second, harder search of 55 random layers found a packing over 0.1 eV lower for 3 of them, by up to 0.3 eV (16%). It moved their changes of work function, which depend strongly on the packing, by about 0.14 eV (12%) on average, and by up to 1.6 eV."], "members": [{"member": "R = butyl", "rev-vdW-DF2": -0.71, "r²SCAN+rVV10": -0.68, "optB88-vdW": -0.7, "BEEF-vdW": -0.63}, {"member": "R = octyl", "rev-vdW-DF2": -0.82, "r²SCAN+rVV10": -0.8, "optB88-vdW": -0.82, "BEEF-vdW": -0.75}, {"member": "R = 1H,1H,2H,2H-perfluorodecyl", "rev-vdW-DF2": -1.22, "r²SCAN+rVV10": -1.18, "optB88-vdW": -1.22, "BEEF-vdW": -1.14}, {"member": "R = dodecyl", "rev-vdW-DF2": -0.63, "r²SCAN+rVV10": -0.6, "optB88-vdW": -0.63, "BEEF-vdW": -0.57}, {"member": "R = octadecyl", "rev-vdW-DF2": -0.62, "r²SCAN+rVV10": -0.59, "optB88-vdW": -0.62, "BEEF-vdW": -0.56}], "agreement": {"margin": 0.3, "all methods": {"on_each_member's_sign": {"agree": 5, "disagree": 0}, "on_each_pair's_order": {"agree": 4, "disagree": 0, "too_close_to_tell": 6}}, "r²SCAN+rVV10 against rev-vdW-DF2": {"on_each_member's_sign": {"agree": 5, "disagree": 0}, "on_each_pair's_order": {"agree": 4, "disagree": 0, "too_close_to_tell": 6}, "mean_difference": 0.03, "mean_absolute_difference_as_percent_of_the_mean_size": 3.7, "mean_absolute_difference_in_changes_between_members_as_percent_of_their_mean_size": null}, "optB88-vdW against rev-vdW-DF2": {"on_each_member's_sign": {"agree": 5, "disagree": 0}, "on_each_pair's_order": {"agree": 4, "disagree": 0, "too_close_to_tell": 6}, "mean_difference": 0.002, "mean_absolute_difference_as_percent_of_the_mean_size": 0.3, "mean_absolute_difference_in_changes_between_members_as_percent_of_their_mean_size": null}, "BEEF-vdW against rev-vdW-DF2": {"on_each_member's_sign": {"agree": 5, "disagree": 0}, "on_each_pair's_order": {"agree": 4, "disagree": 0, "too_close_to_tell": 6}, "mean_difference": 0.07, "mean_absolute_difference_as_percent_of_the_mean_size": 8.7, "mean_absolute_difference_in_changes_between_members_as_percent_of_their_mean_size": null}}}]}